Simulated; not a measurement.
{"property": "nucleation of a metal on a surface: a small cluster, flat against heaped", "metal": "Ag", "atoms": 5, "substrate": "bare GaAs(110)", "series": ["Ag clusters on bare GaAs(110), by the number of atoms", "Clusters of 5 atoms on bare GaAs(110), by the metal", "Clusters of 5 Ag atoms, by the substrate"], "slab": "The slab was cut from the bulk crystal, with 5 atomic layers and a bare, relaxed back. The lowest 2 are held. Its cell has 60 atoms.", "method": "Plane-wave PAW DFT, with a dipole correction, a 2×2 k-mesh shifted off Γ and 0.03 eV of Gaussian smearing, from which the energies are extrapolated to none. r²SCAN+rVV10 (cutoff 450 eV) chose the structures. PBEsol (420 eV) and rev-vdW-DF2 (420 eV) relaxed those again wherever they give a value, with no wider search. All are on r²SCAN+rVV10's lattice. In the DFT code each final energy had a search for lower electronic states with collinear spins, which doesn't try every magnetic order. There is no spin–orbit, zero-point or thermal term, and no vibrations were calculated. The free atom is in each method's lowest state, which needn't be the real atom's.", "search": "The learned potentials PET-MAD-S v1.6.0 and PET-OMat-S v1.0.0 (with D3) and a third one relaxed 470 random, grown and altered starts, and any that split or came within 4.3 Å of its periodic image was dropped. r²SCAN+rVV10 at 450 eV on a 1×1 k-mesh shifted off Γ began to relax 22 of their low structures, and went on with 8, of which 3 had the full settings. A potential also chose some of the relaxations' steps, but every structure here ends on DFT's own forces (at most 0.06 eV/Å, or 0.08 in the other relaxed methods).", "definitions": "A cluster is heaped if an atom sits on top of others, or stands over 1.2 Å above one and clearly further from the slab, so an upright one counts. Any other is called flat, and can be tilted, puckered or even three-dimensional. Either may be a saddle. One under which a bond of the slab has parted counts apart, as reacted. Reactions, alloying and defects weren't searched for. But for their difference, the energies are of the lower of flat and heaped, and a positive binding is a gain.", "known_errors": "This method missed our own marks against measurements. In r²SCAN+rVV10, dimers' binding on metals had a median error of 47% (0.09 eV; always guessing the measured median gives 34%), too strong in 6 of 14, with the right sign in 10 of 11 changes over 0.1 eV. Lone atoms' binding, nearly all on metals, had a median error of 26% (0.53 eV; always guessing the measured median gives 15%), too strong in 21 of 26, with the right sign in 48 of 62 changes over 0.1 eV. Whether the flat cluster of six is the lower gave the observed wetting in 50 of 59 pairs, and wrongly said 'wets' in 9 and 'does not wet' in 0, while guessing that metals alone are wetted gets 50. No nitride, silica or passivated face was among these. A search of twice the effort from another seed, on 25 random pairs of this sort, ended over 0.1 eV lower for 8 of 129 structures and as much higher for 1 (by at most 1.2 eV, or 11% of that one's binding against free atoms). It found 6 forms that the first hadn't, and missed 3. With a denser mesh (and a metal one layer thicker) or a wider sheet, the binding per atom of 12 clusters of four against free atoms moved by at most 0.09 eV (2%). Heaped less flat moved by at most 0.11 eV (10% of its mean size), but for one case whose new search missed the lowest heap, by 2.0 eV.", "note": "Its flat form's atoms differ in height by 1.2 Å, so that form isn't a level layer.", "energies_eV": {"heaped less flat, for the whole cluster (positive if flat is lower)": {"r²SCAN+rVV10": 0.39, "PBEsol": 0.32, "rev-vdW-DF2": 0.29}, "binding per atom, against lone adatoms": {"r²SCAN+rVV10": 0.5, "PBEsol": 0.48, "rev-vdW-DF2": 0.46}, "binding of the last atom, against a lone adatom": {"r²SCAN+rVV10": 0.38, "PBEsol": 0.33, "rev-vdW-DF2": 0.33}, "energy per atom over the bulk metal": {"r²SCAN+rVV10": 0.8, "PBEsol": 0.73, "rev-vdW-DF2": 0.7}, "binding per atom, against free atoms": {"r²SCAN+rVV10": 2.37, "PBEsol": 2.36, "rev-vdW-DF2": 2.07}, "binding against two clusters, of 3 and 2 atoms": {"r²SCAN+rVV10": 0.25, "PBEsol": 0.1, "rev-vdW-DF2": 0.15}}, "agreement_on_the_sign": {"heaped less flat, for the whole cluster (positive if flat is lower)": "all 3 methods agree", "binding per atom, against lone adatoms": "all 3 methods agree"}, "structures_in_r²SCAN+rVV10": {"surface_cell_ang": [[11.98, 0.0], [0.0, 11.3]], "flat": {"shape": "three-dimensional", "raised_atoms": 0, "distances_between_neighbours_ang": [2.7, 2.71, 2.72, 2.82, 3.36], "each_atom's_nearest_in_the_slab_ang": ["Ga 2.54, As 2.57", "As 2.64, Ga 2.77", "Ga 2.59, As 2.94", "As 2.61, Ga 2.75", "Ga 2.63, As 2.64, As 2.84"], "heights_over_the_clean_slab's_highest_atom_but_H_ang": [1.09, 1.07, 2.04, 1.06, 0.79], "largest_move_of_a_slab_atom_but_H_ang": 0.75, "bader_charge_e": 0.28, "atoms'_Hirshfeld_moments_muB": [0.0, 0.0, 0.0, 0.0, 0.2], "moment_of_the_cell_muB": 1.0, "highest_filled_and_lowest_empty_level_on_the_mesh_from_the_vacuum_eV": [-4.52, -3.95], "binding_within_the_cluster_lifted_off_and_frozen_eV": 5.12, "binding_of_that_frozen_cluster_to_the_slab_eV": 6.75, "distance_to_its_periodic_image_ang": 6.0, "atoms_from_its_middle_ang": ["Ag 3.44 -1.56 -0.12", "Ag 0.76 -1.27 -0.14", "Ag -0.89 0.66 0.83", "Ag -2.05 -1.59 -0.15", "Ag -1.26 3.76 -0.42"], "nearest_slab_atoms_ang": ["Ga 2.55 0.54 -1.23", "As 4.56 -3.58 -1.26", "Ga -1.46 0.62 -1.69", "As -3.32 -3.59 -1.25", "Ga -1.42 6.16 -1.49", "As 0.54 -3.64 -1.27", "As 0.53 2.05 -1.35", "As -3.39 2.07 -1.26", "As -1.43 4.75 -3.50"]}, "heaped": {"shape": "three-dimensional", "raised_atoms": 1, "distances_between_neighbours_ang": [2.66, 2.66, 2.75, 2.76, 2.79, 2.86, 2.87, 2.9], "each_atom's_nearest_in_the_slab_ang": ["As 2.50", "Ga 4.23", "Ga 2.63, As 2.69, Ga 2.74", "Ga 2.62, As 2.72", "Ga 2.65, As 2.72"], "heights_over_the_clean_slab's_highest_atom_but_H_ang": [2.01, 3.55, 1.33, 1.06, 1.09], "largest_move_of_a_slab_atom_but_H_ang": 0.5, "bader_charge_e": 0.15, "atoms'_Hirshfeld_moments_muB": [0.1, 0.2, 0.1, 0.0, 0.1], "moment_of_the_cell_muB": 1.0, "highest_filled_and_lowest_empty_level_on_the_mesh_from_the_vacuum_eV": [-4.09, -3.76], "binding_within_the_cluster_lifted_off_and_frozen_eV": 6.33, "binding_of_that_frozen_cluster_to_the_slab_eV": 5.14, "distance_to_its_periodic_image_ang": 7.1, "atoms_from_its_middle_ang": ["Ag -0.27 -1.33 0.21", "Ag 1.07 0.38 1.74", "Ag -0.30 1.24 -0.48", "Ag -2.70 -0.16 -0.75", "Ag 2.20 -0.13 -0.72"], "nearest_slab_atoms_ang": ["As -0.27 -2.41 -2.05", "Ga -2.25 2.08 -2.03", "Ga 1.75 2.11 -2.06", "As -0.25 3.59 -1.77", "As -4.19 -2.17 -1.82", "As 3.65 -2.15 -1.82", "As -2.24 0.56 -4.01", "As 1.73 0.55 -4.00"]}}, "lone_adatom": {"binding_against_the_free_atom_eV": {"r²SCAN+rVV10": 1.87, "PBEsol": 1.88, "rev-vdW-DF2": 1.62}, "in_r²SCAN+rVV10": {"each_atom's_nearest_in_the_slab_ang": ["Ga 2.61, As 2.77, As 2.78"], "heights_over_the_clean_slab's_highest_atom_but_H_ang": [0.7], "largest_move_of_a_slab_atom_but_H_ang": 0.41, "bader_charge_e": 0.11, "atoms'_Hirshfeld_moments_muB": [0.3], "moment_of_the_cell_muB": 1.0, "highest_filled_and_lowest_empty_level_on_the_mesh_from_the_vacuum_eV": [-4.78, -4.2]}}, "free_atom's_unpaired_electrons": {"r²SCAN+rVV10": 1.0, "PBEsol": 1.0, "rev-vdW-DF2": 1.0, "HSE06+D3(BJ)": 1.0}, "bulk_metal_cohesive_energy_eV": {"r²SCAN+rVV10": 3.17, "PBEsol": 3.09, "rev-vdW-DF2": 2.77}, "clean_slab_in_r²SCAN+rVV10": {"band_edges_from_the_vacuum_on_a_2x2_mesh_through_Gamma_eV": [-5.17, -4.16]}, "other_runs": "Those of the lone adatom, the clean slab and the other references are in this pair's record of two atoms, and each smaller cluster's in its own.", "run_times": ["relaxations with a learned potential, and not DFT, 5 runs (65 atoms): 1 to 9 s each on one shared H100.", "search for a cluster's structures on the learned potential PET-MAD-S v1.6.0 (65 atoms): 371 s on 8 vCPUs (AMD EPYC).", "search for a cluster's structures on the learned potential PET-OMat-S v1.0.0 (65 atoms): 443 s on 8 vCPUs (AMD EPYC).", "r²SCAN+rVV10 points of a first look at a cluster, in the DFT code, 10 runs (65 atoms): 82 to 475 s each on 8 vCPUs (AMD EPYC, AMD EPYC 9755, Intel Xeon).", "r²SCAN+rVV10 points of a first look at a cluster (first steps chosen on PET-MAD-S v1.6.0, corrected to them), in the DFT code, 7 runs (65 atoms): 111 to 301 s each on 8 vCPUs (AMD EPYC, AMD EPYC 9755, Intel Xeon).", "r²SCAN+rVV10 points of a first look at a cluster (first steps chosen on PET-OMat-S v1.0.0, corrected to them), in the DFT code, 5 runs (65 atoms): 106 to 541 s each on 8 vCPUs (AMD EPYC, AMD EPYC 9755, Intel Xeon).", "r²SCAN+rVV10 points that relax a cluster, in the DFT code (65 atoms): 77 s on 8 vCPUs (AMD EPYC 9755).", "r²SCAN+rVV10 points that relax a cluster (first steps chosen on PET-MAD-S v1.6.0, corrected to them), in the DFT code, 2 runs (65 atoms): 835 to 972 s each on 8 vCPUs (Intel Xeon).", "r²SCAN+rVV10 points that relax a cluster, with the search for lower states, in the DFT code, 2 runs (65 atoms): 341 to 372 s each on 16 vCPUs (AMD EPYC, Intel Xeon).", "r²SCAN+rVV10 points that relax a cluster, with the search for lower states (first steps chosen on PET-MAD-S v1.6.0, corrected to them), in the DFT code (65 atoms): 764 s on 16 vCPUs (AMD EPYC).", "PBEsol points that relax a cluster, with the search for lower states, in the DFT code (65 atoms): 326 s on 16 vCPUs (AMD EPYC).", "rev-vdW-DF2 points that relax a cluster, with the search for lower states, in the DFT code (65 atoms): 485 s on 16 vCPUs (Intel Xeon).", "r²SCAN+rVV10 single points of a cluster lifted off its slab, with the search for lower states, in the DFT code, 2 runs (5 atoms): 106 to 198 s each on 8 vCPUs (AMD EPYC 9755, Intel Xeon).", "PBEsol points that relax a cluster, with the search for lower states (first steps chosen on PET-MAD-S v1.6.0, corrected to them), in the DFT code (65 atoms): 496 s on 16 vCPUs (Intel Xeon).", "rev-vdW-DF2 points that relax a cluster, with the search for lower states (first steps chosen on PET-MAD-S v1.6.0, corrected to them), in the DFT code (65 atoms): 711 s on 16 vCPUs (Intel Xeon)."]}